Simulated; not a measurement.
{"material": "Cmc2₁ Zn₂PN₃(100) on P4₂/mnm SnO₂(100)", "family": "junctions of semiconductors and insulators", "design": {"substrate": "SnO2", "film": "Zn2PN3", "fit": 1}, "method": "One abrupt interface between two stoichiometric slabs in vacuum, at 0 K, with the film strained to the substrate. Indices are on the axes of each space group's standard setting. Each crystal was relaxed beforehand in r²SCAN+rVV10 in VASP. The learned potential PET-MAD ranked its faces and endings, and with D3 chose the arrangement, and but for magnetic metals and some other magnets set the film's thinning and inner displacements and each slab's far face, which DFT holds as they are. r²SCAN+rVV10 in our DFT code (PAW, 480 eV, dipole correction) relaxed up to 6 Å on each side of the interface, and the same atoms of each slab alone, for up to three pairs of endings. The values are those of the pair with the highest work of separation less the cost of its two cuts, which is the potential's less what the bare slabs gain in DFT. Band edges are those of the unstrained bulk crystals in HSE06, plus any spin–orbit shift from r²SCAN in VASP, lined up by the atoms' potentials in each slab's middle, and followed to the interface along any field there.", "check_against_measurements": {"summary": "The valence offsets were compared with published measurements on 103 pairs, whatever face was measured, and the conduction offsets on 40, many of them derived from measured gaps. They were 0.91 and 0.93 eV off (root mean square). Half of the valence offsets were within 0.38 eV, but 19 missed by over 1 eV, and the worst by 3.9 eV. Sorted afterwards, those with a face that is said to be made neutral by a partly filled plane, or with a warning of a field, did no better than predicting no change, and those with a gap of over 6 eV were about 1.2 eV off. The work and the dipole are unchecked. About a fifth of the library was added after this comparison: most of its magnets, ordered alloys and semimetals, every crystal of over 24 atoms, and those with Pr, Nd or a noble gas.", "properties": {"valence offset": {"bar": "missed, with a mean error in a change of 0.92 eV, against a bar of 0.35 and 1.76 for predicting no change", "least_change_taken_as_resolved": "0.95 eV"}, "conduction offset": {"bar": "missed, with a mean error in a change of 0.70 eV, against a bar of 0.35 and 1.42 for predicting no change", "least_change_taken_as_resolved": "0.95 eV"}}}, "warnings": ["Nothing tests how far the two crystals would react in time, or whether this interface could be grown. Other faces, endings or oxygen contents can give very different values."], "caution": "Some of these results are doubtful; see the notes after them.", "substrate": {"formula": "SnO2", "space_group": "P4_2/mnm", "lattice_lengths_A": [4.752, 4.752, 3.205], "face": "(100)", "cells_in_the_ending": 1, "outer_planes_before_relaxing": "O, Sn at 0.9 Å, O at 1.8 Å, O at 2.4 Å", "on_the_relaxed_bare_face": "each element's outermost atom lies at a depth of 0.0 Å for O and 1.0 Å for Sn", "hse06_gap_eV": 2.85, "r2scan_rvv10_gap_without_spin_orbit_coupling_eV": 1.75, "spin_orbit_coupling_included": true, "bare_ionisation_energy_eV": 9.28, "bare_electron_affinity_eV": 6.43}, "film": {"formula": "Zn2PN3", "space_group": "Cmc2_1", "lattice_lengths_A": [9.309, 5.438, 4.92], "face": "(100)", "cells_in_the_ending": 1, "outer_planes_before_relaxing": "Zn₂N₂, P₂N₂ at 1.5 Å, Zn₂N₂ at 3.0 Å", "on_the_relaxed_bare_face": "each element's outermost atom lies at a depth of 0.0 Å for N, 0.0 Å for Zn and 1.4 Å for P", "note": "The lattice lengths are the unstrained crystal's, and the bare levels the strained film's.", "hse06_gap_eV": 4.21, "r2scan_rvv10_gap_without_spin_orbit_coupling_eV": 3.13, "spin_orbit_coupling_included": true, "bare_ionisation_energy_eV": 5.82, "bare_electron_affinity_eV": 1.61}, "fit": "3 cells of Zn₂PN₃(100) on 5 of SnO₂(100), with [001] along [010], in 76.1 Å² and 264 atoms; the film is strained by −1.8% and −3.4% in the plane and +2.0% along its normal", "values": {"valence_offset_eV": 2.48, "conduction_offset_eV": 3.84, "work_of_separation_J_per_m2": 0.61, "shortest_distance_across_A": 2.02, "interface_dipole_eV": -0.98, "alignment": "staggered (type II), with the lower conduction edge in SnO₂ and the higher valence edge in Zn₂PN₃"}, "standard_errors": {"valence_offset_eV": 0.2, "conduction_offset_eV": 0.2, "interface_dipole_eV": 0.2}, "definitions": {"valence_offset_eV": "The film's valence edge less the substrate's.", "conduction_offset_eV": "The film's conduction edge less the substrate's.", "work_of_separation_J_per_m2": "The energy to part the interface into two relaxed slabs, with the film still strained.", "shortest_distance_across_A": "The shortest distance between an atom of the substrate and one of the film.", "interface_dipole_eV": "How far joining raises the film's levels against the substrate's, from where a common vacuum level puts them.", "standard_errors": "Rough allowances for tied endings, a field in a slab, charge in r²SCAN's bands or a semimetal's gap on the k-mesh. They aren't statistical, and leave out the method's own error."}, "search": ["the learned potential PET-MAD, with D3's dispersion, relaxed 32 placings, and has a work of separation of 0.77 J/m² for this one", "SnO₂ ends, before relaxing and in one cell of its face, in O, Sn at 0.9 Å, O at 1.8 Å, O at 2.4 Å", "Zn₂PN₃ ends, before relaxing and in one cell of its face, in Zn₂N₂, P₂N₂ at 1.5 Å, Zn₂N₂ at 3.0 Å"], "other_endings": [], "bonding": "shortest distance across 2.02 Å (Zn–O, the film's atom first); contacts within 1.17 times their covalent radii and 0.7 Å of both atoms' shortest: Zn–O 5.3 per nm² at 2.02–2.04 Å", "structure": {"cell_A": [[0.0, 4.752, 0.0], [-16.024, 0.0, 0.0], [0.0, 0.0, 51.2]], "symbols": "O Sn O O Sn O O Sn O O Sn O O Sn O O Sn O O Sn O O Sn O O Sn O O Sn O O Sn O O Sn O O Sn O O Sn O O Sn O O Sn O O Sn O O Sn O O Sn O O Sn O O Sn O O Sn O O Sn O O Sn O O Sn O O Sn O O Sn O O Sn O O Sn O O Sn O O Sn O O Sn O O Sn O O Sn O O Sn O O Sn O O Sn O O Sn O O Sn O O Sn O Zn Zn N N P P N N N N Zn Zn Zn Zn N N P P N N N N Zn Zn Zn Zn N N P P N N N N Zn Zn Zn Zn N N P P N N N N Zn Zn Zn Zn N N P P N N N N Zn Zn Zn Zn N N P P N N N N Zn Zn Zn Zn N N P P N N N N Zn Zn Zn Zn N N P P N N N N Zn Zn Zn Zn N N P P N N N N Zn Zn Zn Zn N N P P N N N N Zn Zn Zn Zn N N P P N N N N Zn Zn Zn Zn N N P P N N N N Zn Zn", "substrate_atoms": 120, "positions_from_the_learned_potential_A": [[-12.82, 1.73, 6.63], [-11.22, 2.32, 7.66], [-12.82, 3.43, 8.52], [-11.22, 0.97, 9.18], [-12.82, 0.01, 10.06], [-11.22, 3.82, 10.97], [-12.82, 1.45, 11.52], [-11.22, 2.38, 12.44], [-12.82, 3.3, 13.36], [-11.22, 0.92, 13.89], [-12.82, 0.0, 14.81], [-11.22, 3.83, 15.74], [-12.82, 1.45, 16.26], [-11.22, 2.38, 17.19], [-12.82, 3.3, 18.11], [-11.22, 0.92, 18.64], [-12.82, 0.0, 19.56], [-11.22, 3.87, 20.52], [-12.86, 1.48, 21.02], [-11.22, 2.39, 21.88], [-12.79, 3.2, 23.0], [-11.2, 0.75, 23.07], [-12.8, 0.08, 24.23], [-11.19, 0.36, 25.47], [-9.62, 1.73, 6.63], [-8.01, 2.32, 7.66], [-9.61, 3.43, 8.52], [-8.01, 0.97, 9.18], [-9.62, 0.01, 10.06], [-8.01, 3.82, 10.97], [-9.61, 1.45, 11.52], [-8.01, 2.38, 12.44], [-9.61, 3.3, 13.36], [-8.01, 0.92, 13.89], [-9.61, 0.0, 14.81], [-8.01, 3.83, 15.74], [-9.61, 1.45, 16.26], [-8.01, 2.38, 17.19], [-9.61, 3.3, 18.11], [-8.01, 0.92, 18.64], [-9.61, 0.0, 19.56], [-8.02, 3.88, 20.55], [-9.58, 1.49, 21.0], [-8.01, 2.38, 21.93], [-9.64, 3.21, 22.99], [-7.96, 1.03, 23.51], [-9.6, 0.06, 24.26], [-8.06, 3.98, 25.33], [-6.41, 1.73, 6.63], [-4.81, 2.32, 7.66], [-6.41, 3.43, 8.52], [-4.81, 0.97, 9.18], [-6.41, 0.01, 10.06], [-4.81, 3.82, 10.97], [-6.41, 1.45, 11.52], [-4.81, 2.38, 12.44], [-6.41, 3.3, 13.36], [-4.81, 0.92, 13.89], [-6.41, 0.0, 14.81], [-4.81, 3.83, 15.74], [-6.41, 1.45, 16.26], [-4.81, 2.38, 17.19], [-6.41, 3.3, 18.11], [-4.81, 0.92, 18.64], [-6.41, 0.0, 19.56], [-4.81, 3.84, 20.5], [-6.42, 1.45, 21.04], [-4.81, 2.38, 21.89], [-6.41, 3.32, 22.84], [-4.86, 1.06, 23.44], [-6.39, 4.64, 24.33], [-4.75, 4.15, 25.35], [-3.21, 1.73, 6.63], [-1.6, 2.32, 7.66], [-3.2, 3.43, 8.52], [-1.6, 0.97, 9.18], [-3.21, 0.01, 10.06], [-1.6, 3.82, 10.97], [-3.2, 1.45, 11.52], [-1.6, 2.38, 12.44], [-3.2, 3.3, 13.36], [-1.6, 0.92, 13.89], [-3.2, 0.0, 14.81], [-1.6, 3.83, 15.74], [-3.2, 1.45, 16.26], [-1.6, 2.38, 17.19], [-3.2, 3.3, 18.11], [-1.6, 0.92, 18.64], [-3.2, 0.0, 19.56], [-1.59, 3.83, 20.53], [-3.19, 1.4, 21.09], [-1.59, 2.37, 21.96], [-3.21, 3.32, 22.82], [-1.55, 1.04, 23.59], [-3.23, 0.03, 24.2], [-1.78, 3.91, 25.31], [-0.0, 1.73, 6.63], [-14.42, 2.32, 7.66], [-16.02, 3.43, 8.52], [-14.42, 0.97, 9.18], [-0.0, 0.01, 10.06], [-14.42, 3.82, 10.97], [-16.02, 1.45, 11.52], [-14.42, 2.38, 12.44], [0.0, 3.3, 13.36], [-14.42, 0.92, 13.89], [0.0, 0.0, 14.81], [-14.42, 3.83, 15.74], [0.0, 1.45, 16.26], [-14.42, 2.38, 17.19], [0.0, 3.3, 18.11], [-14.42, 0.92, 18.64], [0.0, 0.0, 19.56], [-14.41, 3.86, 20.56], [-16.02, 1.44, 21.07], [-14.43, 2.37, 21.97], [-16.01, 3.3, 22.93], [-14.49, 0.99, 23.55], [-16.01, 4.53, 24.52], [-14.22, 3.97, 25.43], [-3.51, 0.83, 44.52], [-5.08, 3.2, 44.53], [-3.21, 3.68, 44.57], [-5.37, 1.31, 44.57], [-6.08, 0.93, 43.19], [-2.5, 3.31, 43.18], [-6.31, 4.0, 43.15], [-2.27, 1.63, 43.15], [-5.34, 1.33, 41.81], [-3.24, 3.7, 41.8], [-5.16, 3.29, 41.55], [-3.41, 0.92, 41.55], [-6.09, 0.92, 40.01], [-2.5, 3.31, 40.0], [-5.91, 3.7, 39.77], [-2.66, 1.34, 39.76], [-3.42, 0.94, 38.41], [-5.16, 3.31, 38.41], [-3.64, 4.02, 38.41], [-4.95, 1.63, 38.41], [-2.66, 1.34, 37.05], [-5.91, 3.7, 37.05], [-2.49, 3.31, 36.83], [-6.08, 0.92, 36.82], [-3.41, 0.93, 35.25], [-5.16, 3.31, 35.24], [-3.24, 3.7, 35.02], [-5.34, 1.34, 35.02], [-6.09, 0.94, 33.66], [-2.49, 3.31, 33.66], [-6.31, 4.02, 33.66], [-2.28, 1.63, 33.66], [-5.34, 1.34, 32.31], [-3.24, 3.71, 32.31], [-5.16, 3.31, 32.07], [-3.42, 0.93, 32.03], [-6.11, 0.95, 30.5], [-2.54, 3.34, 30.43], [-5.9, 3.73, 30.32], [-2.71, 1.36, 30.23], [-3.45, 0.98, 28.83], [-5.22, 3.36, 28.88], [-3.67, 4.05, 28.82], [-4.98, 1.68, 28.89], [-2.71, 1.4, 27.47], [-6.1, 3.74, 27.63], [-2.4, 3.31, 27.19], [-6.29, 0.9, 27.61], [-14.19, 0.83, 44.52], [-15.76, 3.2, 44.53], [-13.89, 3.68, 44.57], [-0.03, 1.31, 44.57], [-0.74, 0.93, 43.19], [-13.18, 3.31, 43.18], [-0.96, 4.0, 43.15], [-12.95, 1.63, 43.15], [-16.02, 1.33, 41.81], [-13.92, 3.7, 41.8], [-15.85, 3.29, 41.55], [-14.1, 0.92, 41.55], [-0.74, 0.92, 40.01], [-13.18, 3.31, 40.0], [-0.57, 3.7, 39.77], [-13.35, 1.34, 39.76], [-14.1, 0.94, 38.41], [-15.84, 3.31, 38.41], [-14.32, 4.02, 38.41], [-15.63, 1.63, 38.41], [-13.35, 1.34, 37.05], [-0.57, 3.7, 37.05], [-13.17, 3.31, 36.83], [-0.74, 0.92, 36.82], [-14.09, 0.93, 35.25], [-15.84, 3.31, 35.24], [-13.92, 3.7, 35.02], [-16.02, 1.34, 35.02], [-0.75, 0.94, 33.66], [-13.17, 3.31, 33.66], [-0.97, 4.02, 33.66], [-12.96, 1.63, 33.66], [-16.02, 1.35, 32.32], [-13.94, 3.72, 32.32], [-15.85, 3.32, 32.07], [-14.1, 0.93, 32.05], [-0.78, 0.96, 30.54], [-13.17, 3.33, 30.5], [-0.61, 3.75, 30.32], [-13.35, 1.36, 30.29], [-14.1, 0.98, 28.9], [-15.84, 3.37, 28.96], [-14.32, 4.05, 28.98], [-15.64, 1.68, 29.0], [-13.44, 1.35, 27.51], [-0.51, 3.77, 27.59], [-13.38, 3.3, 27.24], [-0.88, 0.9, 27.68], [-8.85, 0.83, 44.52], [-10.42, 3.2, 44.53], [-8.55, 3.68, 44.57], [-10.71, 1.31, 44.57], [-11.42, 0.93, 43.19], [-7.84, 3.31, 43.18], [-11.65, 4.0, 43.15], [-7.61, 1.63, 43.15], [-10.68, 1.33, 41.81], [-8.58, 3.7, 41.8], [-10.5, 3.29, 41.55], [-8.76, 0.92, 41.55], [-11.43, 0.92, 40.01], [-7.84, 3.31, 40.0], [-11.25, 3.7, 39.77], [-8.01, 1.34, 39.76], [-8.76, 0.94, 38.41], [-10.5, 3.31, 38.41], [-8.98, 4.02, 38.41], [-10.29, 1.63, 38.41], [-8.01, 1.34, 37.05], [-11.25, 3.7, 37.05], [-7.83, 3.31, 36.83], [-11.42, 0.92, 36.82], [-8.75, 0.93, 35.25], [-10.5, 3.31, 35.24], [-8.58, 3.7, 35.02], [-10.68, 1.34, 35.02], [-11.43, 0.94, 33.66], [-7.83, 3.31, 33.66], [-11.65, 4.02, 33.66], [-7.62, 1.63, 33.66], [-10.67, 1.34, 32.32], [-8.57, 3.71, 32.3], [-10.49, 3.3, 32.08], [-8.76, 0.93, 32.02], [-11.44, 0.92, 30.51], [-7.86, 3.32, 30.42], [-11.24, 3.71, 30.35], [-8.04, 1.33, 30.22], [-8.83, 0.94, 28.85], [-10.61, 3.3, 28.91], [-9.06, 4.01, 28.86], [-10.36, 1.62, 28.92], [-8.14, 1.37, 27.47], [-11.46, 3.63, 27.63], [-7.97, 3.3, 27.22], [-11.55, 0.84, 27.41]], "relaxed_positions_A": [[-12.82, 1.73, 6.63], [-11.22, 2.32, 7.66], [-12.82, 3.43, 8.52], [-11.22, 0.97, 9.18], [-12.82, 0.01, 10.06], [-11.22, 3.82, 10.97], [-12.82, 1.45, 11.52], [-11.22, 2.38, 12.44], [-12.82, 3.3, 13.36], [-11.22, 0.92, 13.89], [-12.82, 0.0, 14.81], [-11.22, 3.83, 15.74], [-12.82, 1.45, 16.26], [-11.22, 2.38, 17.19], [-12.82, 3.3, 18.11], [-11.22, 0.92, 18.64], [-12.82, 0.0, 19.56], [-11.21, 3.85, 20.49], [-12.86, 1.48, 20.99], [-11.22, 2.38, 21.87], [-12.77, 3.22, 22.96], [-11.18, 0.76, 23.07], [-12.79, 0.08, 24.23], [-11.17, 0.35, 25.47], [-9.62, 1.73, 6.63], [-8.01, 2.32, 7.66], [-9.61, 3.43, 8.52], [-8.01, 0.97, 9.18], [-9.62, 0.01, 10.06], [-8.01, 3.82, 10.97], [-9.61, 1.45, 11.52], [-8.01, 2.38, 12.44], [-9.61, 3.3, 13.36], [-8.01, 0.92, 13.89], [-9.61, 0.0, 14.81], [-8.01, 3.83, 15.74], [-9.61, 1.45, 16.26], [-8.01, 2.38, 17.19], [-9.61, 3.3, 18.11], [-8.01, 0.92, 18.64], [-9.61, 0.0, 19.56], [-8.02, 3.86, 20.52], [-9.58, 1.5, 20.97], [-8.01, 2.38, 21.93], [-9.64, 3.23, 22.96], [-7.97, 1.04, 23.5], [-9.6, 0.06, 24.26], [-8.07, 3.93, 25.29], [-6.41, 1.73, 6.63], [-4.81, 2.32, 7.66], [-6.41, 3.43, 8.52], [-4.81, 0.97, 9.18], [-6.41, 0.01, 10.06], [-4.81, 3.82, 10.97], [-6.41, 1.45, 11.52], [-4.81, 2.38, 12.44], [-6.41, 3.3, 13.36], [-4.81, 0.92, 13.89], [-6.41, 0.0, 14.81], [-4.81, 3.83, 15.74], [-6.41, 1.45, 16.26], [-4.81, 2.38, 17.19], [-6.41, 3.3, 18.11], [-4.81, 0.92, 18.64], [-6.41, 0.0, 19.56], [-4.82, 3.82, 20.46], [-6.42, 1.45, 21.02], [-4.81, 2.38, 21.89], [-6.42, 3.35, 22.8], [-4.87, 1.07, 23.44], [-6.4, 4.65, 24.32], [-4.78, 4.12, 25.34], [-3.21, 1.73, 6.63], [-1.6, 2.32, 7.66], [-3.2, 3.43, 8.52], [-1.6, 0.97, 9.18], [-3.21, 0.01, 10.06], [-1.6, 3.82, 10.97], [-3.2, 1.45, 11.52], [-1.6, 2.38, 12.44], [-3.2, 3.3, 13.36], [-1.6, 0.92, 13.89], [-3.2, 0.0, 14.81], [-1.6, 3.83, 15.74], [-3.2, 1.45, 16.26], [-1.6, 2.38, 17.19], [-3.2, 3.3, 18.11], [-1.6, 0.92, 18.64], [-3.2, 0.0, 19.56], [-1.59, 3.82, 20.5], [-3.19, 1.41, 21.06], [-1.59, 2.37, 22.0], [-3.24, 3.36, 22.78], [-1.59, 1.03, 23.58], [-3.25, 0.02, 24.23], [-1.84, 3.79, 25.26], [-0.0, 1.73, 6.63], [-14.42, 2.32, 7.66], [-16.02, 3.43, 8.52], [-14.42, 0.97, 9.18], [-0.0, 0.01, 10.06], [-14.42, 3.82, 10.97], [-16.02, 1.45, 11.52], [-14.42, 2.38, 12.44], [0.0, 3.3, 13.36], [-14.42, 0.92, 13.89], [0.0, 0.0, 14.81], [-14.42, 3.83, 15.74], [0.0, 1.45, 16.26], [-14.42, 2.38, 17.19], [0.0, 3.3, 18.11], [-14.42, 0.92, 18.64], [0.0, 0.0, 19.56], [-14.42, 3.85, 20.54], [-16.03, 1.45, 21.06], [-14.44, 2.37, 21.99], [-16.01, 3.32, 22.95], [-14.45, 0.99, 23.55], [-16.02, 4.53, 24.61], [-14.14, 3.89, 25.41], [-3.5, 0.82, 44.5], [-5.07, 3.2, 44.51], [-3.21, 3.68, 44.55], [-5.37, 1.3, 44.55], [-6.08, 0.93, 43.16], [-2.49, 3.3, 43.16], [-6.3, 4.0, 43.13], [-2.27, 1.62, 43.13], [-5.34, 1.32, 41.78], [-3.24, 3.7, 41.78], [-5.16, 3.29, 41.53], [-3.41, 0.91, 41.53], [-6.08, 0.92, 39.98], [-2.49, 3.3, 39.98], [-5.91, 3.7, 39.74], [-2.66, 1.33, 39.74], [-3.42, 0.94, 38.39], [-5.16, 3.3, 38.39], [-3.64, 4.01, 38.39], [-4.95, 1.62, 38.39], [-2.66, 1.33, 37.03], [-5.91, 3.7, 37.03], [-2.49, 3.3, 36.81], [-6.08, 0.91, 36.8], [-3.41, 0.92, 35.22], [-5.16, 3.3, 35.22], [-3.24, 3.7, 35.0], [-5.33, 1.33, 34.99], [-6.09, 0.94, 33.64], [-2.49, 3.3, 33.64], [-6.31, 4.01, 33.64], [-2.28, 1.62, 33.64], [-5.34, 1.33, 32.28], [-3.23, 3.7, 32.27], [-5.15, 3.3, 32.07], [-3.41, 0.92, 32.02], [-6.1, 0.92, 30.49], [-2.54, 3.31, 30.41], [-5.89, 3.7, 30.29], [-2.71, 1.33, 30.19], [-3.44, 0.95, 28.79], [-5.21, 3.33, 28.86], [-3.67, 4.02, 28.78], [-4.97, 1.65, 28.85], [-2.71, 1.35, 27.41], [-6.11, 3.71, 27.61], [-2.42, 3.28, 27.15], [-6.27, 0.87, 27.57], [-14.19, 0.82, 44.5], [-15.76, 3.2, 44.51], [-13.89, 3.68, 44.55], [-0.03, 1.3, 44.55], [-0.74, 0.93, 43.16], [-13.18, 3.3, 43.16], [-0.96, 4.0, 43.13], [-12.95, 1.62, 43.13], [-16.02, 1.32, 41.78], [-13.92, 3.7, 41.78], [-15.84, 3.29, 41.53], [-14.09, 0.91, 41.53], [-0.74, 0.92, 39.98], [-13.18, 3.3, 39.98], [-0.57, 3.7, 39.74], [-13.34, 1.33, 39.74], [-14.1, 0.94, 38.39], [-15.84, 3.3, 38.39], [-14.32, 4.01, 38.39], [-15.63, 1.62, 38.39], [-13.34, 1.33, 37.03], [-0.57, 3.7, 37.03], [-13.17, 3.3, 36.81], [-0.74, 0.91, 36.8], [-14.09, 0.92, 35.22], [-15.84, 3.3, 35.22], [-13.92, 3.7, 35.0], [-16.02, 1.33, 34.99], [-0.75, 0.94, 33.64], [-13.17, 3.3, 33.64], [-0.97, 4.01, 33.64], [-12.96, 1.62, 33.64], [-16.02, 1.33, 32.28], [-13.93, 3.7, 32.28], [-15.85, 3.3, 32.07], [-14.1, 0.92, 32.05], [-0.79, 0.93, 30.51], [-13.17, 3.3, 30.48], [-0.6, 3.72, 30.29], [-13.35, 1.34, 30.26], [-14.11, 0.95, 28.88], [-15.84, 3.34, 28.93], [-14.32, 4.03, 28.94], [-15.63, 1.66, 28.96], [-13.42, 1.33, 27.5], [-0.53, 3.74, 27.56], [-13.37, 3.28, 27.2], [-0.84, 0.89, 27.58], [-8.84, 0.82, 44.5], [-10.41, 3.2, 44.51], [-8.55, 3.68, 44.55], [-10.71, 1.3, 44.55], [-11.42, 0.93, 43.16], [-7.83, 3.3, 43.16], [-11.65, 4.0, 43.13], [-7.61, 1.62, 43.13], [-10.68, 1.32, 41.78], [-8.58, 3.7, 41.78], [-10.5, 3.29, 41.53], [-8.75, 0.91, 41.53], [-11.42, 0.92, 39.98], [-7.84, 3.3, 39.98], [-11.25, 3.7, 39.74], [-8.0, 1.33, 39.74], [-8.76, 0.94, 38.39], [-10.5, 3.3, 38.39], [-8.98, 4.01, 38.39], [-10.29, 1.62, 38.39], [-8.0, 1.33, 37.03], [-11.25, 3.7, 37.03], [-7.83, 3.3, 36.81], [-11.42, 0.91, 36.8], [-8.75, 0.92, 35.22], [-10.5, 3.3, 35.22], [-8.58, 3.7, 35.0], [-10.67, 1.33, 34.99], [-11.43, 0.94, 33.64], [-7.83, 3.3, 33.64], [-11.65, 4.01, 33.64], [-7.62, 1.62, 33.64], [-10.67, 1.32, 32.29], [-8.56, 3.69, 32.26], [-10.48, 3.29, 32.09], [-8.75, 0.91, 32.03], [-11.44, 0.9, 30.5], [-7.85, 3.29, 30.41], [-11.24, 3.68, 30.32], [-8.04, 1.3, 30.2], [-8.83, 0.92, 28.82], [-10.6, 3.28, 28.89], [-9.06, 3.99, 28.84], [-10.35, 1.6, 28.9], [-8.14, 1.33, 27.43], [-11.46, 3.61, 27.62], [-7.98, 3.27, 27.2], [-11.53, 0.82, 27.4]], "largest_force_eV_per_A": 0.058}, "notes_on_the_results": {"warnings": ["The slab of SnO₂ carries a field, by which its levels are put 0.13 eV lower at the interface than in its middle. The values are less sure for that.", "In r²SCAN's narrower gaps the two crystals' bands overlap, so charge that passes between them may make the offsets too small.", "The joined cell has rearranged, moving an atom of O in SnO₂ by 1.3 Å, and another search could end elsewhere."]}, "run_times": ["structure search with the learned potential PET-MAD and D3 (264 atoms): 539 s on 16 vCPUs (Intel Xeon).", "r²SCAN+rVV10 potentials and edges of a bulk crystal in our DFT code, 2 runs (6 to 12 atoms): 5 to 6 s each on 16 vCPUs (AMD EPYC, Intel Xeon).", "HSE06 band edges of a bulk crystal in our DFT code, 2 runs (6 to 12 atoms): 5 to 9 s each on 16 vCPUs (AMD EPYC).", "r²SCAN+rVV10 relaxation of a slab in our DFT code, 3 runs (120 to 264 atoms): 134 to 796 s each on 16 vCPUs (AMD EPYC, Intel Xeon).", "r²SCAN+rVV10 single point of a slab in our DFT code (264 atoms): 253 s on 60 vCPUs (AMD EPYC).", "r²SCAN+rVV10 single point of a slab in our DFT code, 2 runs (120 to 144 atoms): 116 to 139 s each on 16 vCPUs (AMD EPYC, Intel Xeon)."]}